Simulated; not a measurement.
{"material": "Immm V₃B₄(001) on R3m KBrO₃(11-20)", "family": "metals on semiconductors and insulators", "design": {"substrate": "KBrO3", "film": "V3B4", "fit": 1}, "method": "One abrupt interface between two stoichiometric slabs in vacuum, at 0 K, with the film strained to the substrate. Indices are on the axes of each space group's standard setting. Each crystal was relaxed beforehand in r²SCAN+rVV10 in VASP. The learned potential PET-MAD ranked its faces and endings, and with D3 chose the arrangement, and but for magnetic metals and some other magnets set the film's thinning and inner displacements and each slab's far face, which DFT holds as they are. r²SCAN+rVV10 in our DFT code (PAW, 480 eV, dipole correction) relaxed up to 6 Å on each side of the interface, and the same atoms of each slab alone, for up to three pairs of endings. The values are those of the pair with the highest work of separation less the cost of its two cuts, which is the potential's less what the bare slabs gain in DFT. Band edges are those of the unstrained bulk crystals in HSE06, plus any spin–orbit shift from r²SCAN in VASP, lined up by the atoms' potentials in each slab's middle, and followed to the interface along any field there.", "check_against_measurements": {"summary": "The barriers were compared with published measurements on 249 pairs, whatever face was measured and with a pair's two barriers related by its measured gap, and were 0.45 eV off for electrons and 0.53 for holes (root mean square), with the largest misses on wide gaps. Their differences between two substrates under one metal beat predicting none, though for electrons only narrowly without the gaps of over 5 eV, but those between two metals on one substrate didn't: they were 0.44 eV off against 0.38, though 70% of those measured at 0.2 eV or more had the right sign. The works were compared with those of 62 pairs, mostly from liquid drops on ceramics or glass and then raised by 28% (the median by which the solid metals' calculated surface energies exceed their liquids' measured surface tensions), and were 0.76 J/m² too high on average, most of all on nitrides, SiC and diamond, and their differences were worse than predicting none (1.04 against 0.54 J/m²). The dipole is unchecked. Where two metals' barriers were calculated to differ by 0.65 eV or more, the measured difference was typically a third of that, so a ranking of metals is the calculation's, and may not hold in real contacts. The 25 electron barriers that were calculated at 0.6 eV or less, with 1.5 eV or more for holes, were 0.5 eV too low on average. About a fifth of the library was added after this comparison: most of its magnets, ordered alloys and semimetals, every crystal of over 24 atoms, and those with Pr, Nd or a noble gas. Eleven electron barriers with those metals, seven of them Cr's, were then 0.77 eV off, or 0.43 without Cr on BN, which was 2.2 eV too low. Three more were stopped unfinished.", "properties": {"electron barrier": {"bar": "missed, with an error in a change of substrate of 0.63 eV, against a bar of 0.40 and 1.31 for predicting no change", "least_change_taken_as_resolved": "0.65 eV"}, "hole barrier": {"bar": "missed, with an error in a change of substrate of 0.80 eV, against a bar of 0.40 and 1.71 for predicting no change", "least_change_taken_as_resolved": "0.8 eV"}}, "failed": {"a barrier's change between two metals on one substrate": "an error of 0.44 eV, against a bar of 0.40 and 0.38 for predicting no change", "work of separation": "an error in a change of 1.04 J/m², against a bar of 0.45 and 0.54 for predicting no change"}}, "known_limit": "Against measurements of liquid metals on crystals with a gap, this method's works of separation did worse than predicting no change. They are those of ideal, clean faces, and can be many times the measured ones, above all on diamond, SiC and nitrides.", "warnings": ["Nothing tests how far the two crystals would react in time, or whether this interface could be grown. Other faces, endings or oxygen contents can give very different values."], "caution": "Some of these results are doubtful; see the notes after them.", "substrate": {"formula": "KBrO3", "space_group": "R3m", "lattice_lengths_A": [5.903, 5.903, 7.981], "face": "(11-20)", "cells_in_the_ending": 1, "outer_planes_before_relaxing": "O, KBrO at 1.3 Å, O at 2.6 Å, O at 3.0 Å", "on_the_relaxed_bare_face": "each element's outermost atom lies at a depth of 0.0 Å for O, 0.9 Å for Br and 1.2 Å for K", "hse06_gap_eV": 4.78, "r2scan_rvv10_gap_without_spin_orbit_coupling_eV": 3.89, "spin_orbit_coupling_included": true, "bare_ionisation_energy_eV": 7.2, "bare_electron_affinity_eV": 2.41}, "film": {"formula": "V3B4", "space_group": "Immm", "lattice_lengths_A": [2.967, 3.022, 13.148], "face": "(001)", "cells_in_the_ending": 1, "outer_planes_before_relaxing": "V, B at 0.7 Å, B at 1.6 Å, V at 2.5 Å", "on_the_relaxed_bare_face": "each element's outermost atom lies at a depth of 0.0 Å for V and 0.5 Å for B", "note": "The lattice lengths are the unstrained crystal's, and the bare levels the strained film's.", "bare_work_function_eV": 4.04}, "fit": "6 cells of V₃B₄(001) on 2 of KBrO₃(11-20), with [1-10] along [1-10-1], in 54.4 Å² and 154 atoms; the film is strained by +4.6% and −3.4% in the plane and −0.3% along its normal", "values": {"electron_barrier_eV": 1.61, "hole_barrier_eV": 3.17, "work_of_separation_J_per_m2": 5.16, "shortest_distance_across_A": 1.84, "interface_dipole_eV": 0.01}, "standard_errors": {}, "definitions": {"electron_barrier_eV": "The substrate's conduction edge less the Fermi level.", "hole_barrier_eV": "The Fermi level less the substrate's valence edge.", "work_of_separation_J_per_m2": "The energy to part the interface into two relaxed slabs, with the film still strained.", "shortest_distance_across_A": "The shortest distance between an atom of the substrate and one of the film.", "interface_dipole_eV": "How far joining raises the film's levels against the substrate's, from where a common vacuum level puts them."}, "search": ["the learned potential PET-MAD, with D3's dispersion, relaxed 32 placings, and has a work of separation of 5.50 J/m² for this one", "KBrO₃ ends, before relaxing and in one cell of its face, in O, KBrO at 1.3 Å, O at 2.6 Å, O at 3.0 Å", "V₃B₄ ends, before relaxing and in one cell of its face, in V, B at 0.7 Å, B at 1.6 Å, V at 2.5 Å"], "other_endings": [], "bonding": "shortest distance across 1.84 Å (V–O, the film's atom first); contacts within 1.17 times their covalent radii and 0.7 Å of both atoms' shortest: V–O 14.7 per nm² at 1.84–1.87 Å", "structure": {"cell_A": [[4.324, 0.0, 0.0], [1.174, 12.583, 0.0], [0.0, 0.0, 48.0]], "symbols": "O K Br O O O K Br O O O K Br O O O K Br O O O K Br O O O K Br O O O K Br O O O K Br O O O K Br O O O K Br O O O K Br O O O K Br O O O K Br O O O K Br O O V B B V B B V V B B V B B V V B B V B B V V B B V B B V V B B V B B V V B B V B B V V B B V B B V V B B V B B V V B B V B B V V B B V B B V V B B V B B V V B B V B B V", "substrate_atoms": 70, "positions_from_the_learned_potential_A": [[2.73, 4.87, 7.35], [4.84, 6.28, 8.53], [2.55, 3.47, 8.23], [4.06, 2.8, 8.35], [2.23, 4.04, 9.76], [1.99, 1.01, 10.07], [4.5, 3.01, 11.33], [2.72, 6.27, 11.37], [4.34, 5.88, 11.38], [1.96, 0.98, 12.69], [2.26, 4.13, 13.02], [4.8, 6.15, 14.33], [2.42, 3.1, 14.33], [4.05, 2.72, 14.33], [2.26, 4.13, 15.65], [1.96, 0.98, 15.97], [4.5, 3.0, 17.28], [2.72, 6.25, 17.28], [4.35, 5.87, 17.28], [1.96, 0.98, 18.6], [2.26, 4.13, 18.92], [4.8, 6.15, 20.23], [2.42, 3.1, 20.23], [4.05, 2.72, 20.23], [2.26, 4.13, 21.55], [1.96, 0.98, 21.87], [4.6, 3.14, 23.25], [2.75, 6.38, 23.25], [4.35, 5.92, 23.24], [2.06, 1.15, 24.47], [1.76, 4.18, 25.79], [4.92, 6.6, 25.94], [1.1, 3.32, 27.19], [3.33, 1.36, 28.04], [3.7, 5.7, 28.03], [3.32, 11.16, 7.35], [5.42, 12.57, 8.53], [3.13, 9.76, 8.23], [4.65, 9.09, 8.35], [2.82, 10.34, 9.76], [2.58, 7.3, 10.07], [5.09, 9.3, 11.33], [3.31, 12.56, 11.37], [4.93, 12.17, 11.38], [2.55, 7.27, 12.69], [2.84, 10.42, 13.02], [5.39, 12.44, 14.33], [3.01, 9.4, 14.33], [4.64, 9.02, 14.33], [2.84, 10.42, 15.65], [2.55, 7.27, 15.97], [5.09, 9.29, 17.28], [3.3, 12.54, 17.28], [4.93, 12.16, 17.28], [2.55, 7.27, 18.6], [2.84, 10.42, 18.92], [5.39, 12.44, 20.23], [3.01, 9.4, 20.23], [4.64, 9.02, 20.23], [2.84, 10.42, 21.55], [2.55, 7.27, 21.87], [5.06, 9.37, 23.17], [2.16, 0.04, 23.22], [4.95, 12.21, 23.19], [2.7, 7.55, 24.46], [4.67, 10.23, 25.84], [4.22, 0.17, 25.88], [3.81, 9.55, 27.23], [1.75, 7.66, 28.04], [2.19, 12.01, 28.04], [2.16, 0.4, 40.65], [4.33, 0.4, 40.18], [2.16, 11.94, 39.19], [1.18, 1.45, 38.29], [2.16, 11.94, 37.47], [4.33, 0.4, 36.52], [4.52, 2.5, 35.89], [2.36, 2.5, 34.22], [4.52, 2.5, 33.61], [1.18, 1.46, 32.67], [2.16, 11.94, 31.8], [1.18, 1.47, 30.93], [0.26, 2.55, 30.03], [4.34, 0.4, 29.28], [4.52, 2.5, 40.65], [2.36, 2.5, 40.18], [3.34, 1.45, 39.19], [3.54, 3.55, 38.29], [3.34, 1.45, 37.47], [2.36, 2.5, 36.52], [2.56, 4.6, 35.89], [4.72, 4.6, 34.22], [2.56, 4.6, 33.6], [3.54, 3.55, 32.65], [3.35, 1.45, 31.8], [3.54, 3.54, 30.91], [2.5, 4.55, 30.04], [2.45, 2.4, 29.26], [2.56, 4.6, 40.65], [4.72, 4.59, 40.18], [1.38, 3.55, 39.19], [1.57, 5.65, 38.29], [1.38, 3.55, 37.47], [4.72, 4.6, 36.52], [4.91, 6.7, 35.89], [2.75, 6.7, 34.22], [4.92, 6.7, 33.6], [1.57, 5.64, 32.66], [1.38, 3.55, 31.8], [1.57, 5.63, 30.92], [4.91, 6.69, 30.14], [4.62, 4.68, 29.26], [4.91, 6.69, 40.65], [2.75, 6.69, 40.18], [3.74, 5.65, 39.19], [3.93, 7.74, 38.29], [3.74, 5.65, 37.47], [2.75, 6.7, 36.52], [2.95, 8.79, 35.89], [5.11, 8.79, 34.22], [2.95, 8.79, 33.6], [3.93, 7.75, 32.66], [3.73, 5.64, 31.8], [3.92, 7.76, 30.93], [3.0, 8.84, 30.03], [2.75, 6.69, 29.26], [2.95, 8.79, 40.65], [5.11, 8.79, 40.18], [1.77, 7.74, 39.19], [1.97, 9.84, 38.29], [1.77, 7.74, 37.47], [5.11, 8.79, 36.52], [5.31, 10.89, 35.89], [3.14, 10.89, 34.22], [5.31, 10.89, 33.6], [1.97, 9.84, 32.65], [1.77, 7.74, 31.8], [1.96, 9.84, 30.91], [5.26, 10.85, 30.04], [0.86, 8.7, 29.27], [5.31, 10.89, 40.65], [3.14, 10.89, 40.18], [4.13, 9.84, 39.19], [4.32, 11.94, 38.29], [4.13, 9.84, 37.47], [3.14, 10.89, 36.52], [2.17, 0.4, 35.89], [4.33, 0.4, 34.22], [2.17, 0.4, 33.6], [4.32, 11.93, 32.67], [4.13, 9.84, 31.8], [4.33, 11.92, 30.93], [2.17, 0.41, 30.15], [3.05, 10.98, 29.27]], "relaxed_positions_A": [[2.73, 4.87, 7.35], [4.84, 6.28, 8.53], [2.55, 3.47, 8.23], [4.06, 2.8, 8.35], [2.23, 4.04, 9.76], [1.99, 1.01, 10.07], [4.5, 3.01, 11.33], [2.72, 6.27, 11.37], [4.34, 5.88, 11.38], [1.96, 0.98, 12.69], [2.26, 4.13, 13.02], [4.8, 6.15, 14.33], [2.42, 3.1, 14.33], [4.05, 2.72, 14.33], [2.26, 4.13, 15.65], [1.96, 0.98, 15.97], [4.5, 3.0, 17.28], [2.72, 6.25, 17.28], [4.35, 5.87, 17.28], [1.96, 0.98, 18.6], [2.26, 4.13, 18.92], [4.8, 6.15, 20.23], [2.42, 3.1, 20.23], [4.05, 2.72, 20.23], [2.26, 4.13, 21.55], [1.96, 0.98, 21.87], [4.64, 3.16, 23.43], [2.76, 6.37, 23.25], [4.36, 5.93, 23.21], [2.12, 1.15, 24.45], [1.84, 4.23, 25.58], [4.91, 6.58, 25.96], [1.16, 3.37, 27.01], [3.34, 1.38, 28.03], [3.72, 5.7, 28.03], [3.32, 11.16, 7.35], [5.42, 12.57, 8.53], [3.13, 9.76, 8.23], [4.65, 9.09, 8.35], [2.82, 10.34, 9.76], [2.58, 7.3, 10.07], [5.09, 9.3, 11.33], [3.31, 12.56, 11.37], [4.93, 12.17, 11.38], [2.55, 7.27, 12.69], [2.84, 10.42, 13.02], [5.39, 12.44, 14.33], [3.01, 9.4, 14.33], [4.64, 9.02, 14.33], [2.84, 10.42, 15.65], [2.55, 7.27, 15.97], [5.09, 9.29, 17.28], [3.3, 12.54, 17.28], [4.93, 12.16, 17.28], [2.55, 7.27, 18.6], [2.84, 10.42, 18.92], [5.39, 12.44, 20.23], [3.01, 9.4, 20.23], [4.64, 9.02, 20.23], [2.84, 10.42, 21.55], [2.55, 7.27, 21.87], [5.07, 9.37, 23.26], [2.2, 0.04, 23.21], [4.99, 12.21, 23.13], [2.7, 7.53, 24.44], [4.42, 10.4, 25.64], [4.26, 0.2, 25.9], [3.73, 9.58, 27.07], [1.73, 7.66, 28.03], [2.2, 12.03, 28.04], [2.17, 0.4, 40.65], [4.33, 0.4, 40.18], [2.16, 11.93, 39.18], [1.19, 1.45, 38.29], [2.16, 11.93, 37.47], [4.33, 0.4, 36.52], [4.53, 2.5, 35.89], [2.37, 2.5, 34.22], [4.52, 2.5, 33.6], [1.19, 1.46, 32.65], [2.16, 11.94, 31.79], [1.18, 1.47, 30.91], [0.29, 2.56, 30.0], [4.35, 0.39, 29.27], [4.53, 2.5, 40.65], [2.36, 2.49, 40.18], [3.35, 1.45, 39.18], [3.54, 3.55, 38.29], [3.35, 1.45, 37.47], [2.37, 2.5, 36.52], [2.56, 4.6, 35.89], [4.72, 4.6, 34.22], [2.57, 4.59, 33.59], [3.55, 3.55, 32.63], [3.36, 1.45, 31.79], [3.55, 3.55, 30.88], [2.49, 4.54, 30.01], [2.45, 2.42, 29.25], [2.56, 4.59, 40.65], [4.72, 4.59, 40.18], [1.38, 3.54, 39.18], [1.58, 5.64, 38.29], [1.38, 3.55, 37.47], [4.72, 4.59, 36.52], [4.92, 6.69, 35.89], [2.76, 6.69, 34.22], [4.92, 6.69, 33.59], [1.58, 5.64, 32.65], [1.39, 3.55, 31.78], [1.58, 5.63, 30.91], [4.91, 6.69, 30.13], [4.66, 4.66, 29.25], [4.92, 6.69, 40.65], [2.76, 6.69, 40.18], [3.74, 5.64, 39.18], [3.94, 7.74, 38.29], [3.74, 5.64, 37.47], [2.76, 6.69, 36.52], [2.95, 8.79, 35.89], [5.11, 8.79, 34.22], [2.95, 8.79, 33.59], [3.93, 7.75, 32.65], [3.73, 5.65, 31.79], [3.92, 7.75, 30.91], [3.02, 8.84, 30.0], [2.74, 6.68, 29.24], [2.95, 8.79, 40.65], [5.11, 8.79, 40.18], [1.77, 7.74, 39.18], [1.97, 9.84, 38.29], [1.77, 7.74, 37.47], [5.11, 8.79, 36.52], [5.31, 10.89, 35.89], [3.15, 10.89, 34.22], [5.32, 10.89, 33.59], [1.97, 9.84, 32.63], [1.78, 7.74, 31.79], [1.97, 9.84, 30.88], [5.24, 10.83, 30.01], [0.84, 8.72, 29.26], [5.31, 10.88, 40.65], [3.15, 10.88, 40.18], [4.13, 9.84, 39.18], [4.33, 11.93, 38.29], [4.13, 9.84, 37.47], [3.15, 10.89, 36.52], [2.17, 0.4, 35.89], [4.33, 0.4, 34.22], [2.17, 0.4, 33.59], [4.33, 11.93, 32.65], [4.13, 9.84, 31.78], [4.34, 11.92, 30.91], [2.18, 0.41, 30.14], [3.09, 10.95, 29.26]], "largest_force_eV_per_A": 0.051}, "notes_on_the_results": {"warnings": ["The joined cell has rearranged, moving an atom of O in KBrO₃ by 3.3 Å, and another search could end elsewhere.", "The crystals have begun to react or mix, and the values include that. These atoms have lost at least half of their shortest bonds to their own crystal, and are bonded to the other: 2 Br of KBrO₃ (from O to V) and 4 O of KBrO₃ (from Br to V)."]}, "run_times": ["structure search with the learned potential PET-MAD and D3 (154 atoms): 429 s on 16 vCPUs (Intel Xeon).", "r²SCAN+rVV10 potentials and edges of a bulk crystal in our DFT code (5 atoms): 6 s on 16 vCPUs (AMD EPYC).", "HSE06 band edges of a bulk crystal in our DFT code (5 atoms): 13 s on 16 vCPUs (AMD EPYC).", "r²SCAN+rVV10 relaxation of a slab in our DFT code, 3 runs (70 to 154 atoms): 47 to 344 s each on 16 vCPUs (AMD EPYC).", "r²SCAN+rVV10 single point of a slab in our DFT code (154 atoms): 301 s on 60 vCPUs (Intel Xeon).", "r²SCAN+rVV10 single point of a slab in our DFT code, 2 runs (70 to 84 atoms): 101 to 107 s each on 16 vCPUs (AMD EPYC)."]}